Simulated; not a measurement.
{"subject": "Diffusion of B along the Σ3 (111)[1-10] symmetric tilt boundary of Ir (fcc)", "series": ["Solutes and the host's own atoms diffusing along the Σ3 (111)[1-10] symmetric tilt boundary of Ir (fcc), in which the moving element changes", "Diffusion of B along grain boundaries of Ir (fcc), in which the boundary changes", "Diffusion of B along the Σ3 (111)[1-10] symmetric tilt boundary of metals, in which the host changes"], "method": "Plane-wave PAW r²SCAN, at a cutoff of 570 eV, with no spin–orbit coupling, zero-point energy, tunnelling or entropy. The periodic cell has 144 sites and one defect, 9.4 Å from its images. Its size is fixed, as are the atoms at its second boundary, 13.3 Å away. The perfect crystal's cell has 108 sites, and meshes that are about as dense. A learned potential proposed the defect's forms and the hops between them, some of several atoms at once, within about 4.5 Å of the boundary. An optimiser of ours then relaxed on r²SCAN's forces the forms that might be lowest, and the forms and saddles of the lowest routes, aiming at 0.03 eV/Å, on 6 k-points and with a Gaussian smearing of 0.25 eV. Those runs had no spin. Hops in which atoms pass from site to site in a ring round the cell were left out. Each relaxed hop was traced from end to end, in steps that move no atom by more than about 1 Å, so a short one may have no points but its ends and its top. No frequencies were calculated. Each energy is a single point on 30 k-points, with a search for lower electronic states, extrapolated from a smearing of 0.15 eV. There the program solves a few k-points and interpolates to the rest, and the search's trials take a coarser mesh. The other methods are such single points on r²SCAN's deciding structures, on 30 k-points, scaled to their own volume of Ir: PBEsol (330 eV, lengths × 0.9959) and RPBE (330 eV, lengths × 1.011). Lengths, charges and moments are r²SCAN's. A route is a chain of hops that carries B on without end, at least partly along the named direction, and its migration barrier is its highest point over that defect's lowest form. Each activation energy counts from the lowest state in its own cell, so where the boundary binds the mover it can have a higher one than the crystal and still carry more. An activation energy adds the cost of forming that defect from the lowest state of B in the same cell, with the host's atoms taken from or given to the perfect crystal. B was made to travel only as an interstitial.", "known_errors": "In random cases without a gap, a second search, twice as hard and on another potential, changed the easiest direction's value by 0.03 eV on average (2% of the mean value), and by over 0.1 eV in 4 of 32, and the other direction's by 0.02 eV on average (1% of the mean value), and by over 0.1 eV in 3 of 32. In tests, mostly of metals' grain boundaries, a new search in a cell of about twice the area changed the easiest direction's value by 0.15 eV on average (8% of the mean value), and by over 0.1 eV in 7 of 12, and the other direction's by 0.13 eV on average (6% of the mean value), and by over 0.1 eV in 3 of 11. One ordered boundary or interface at 0 K isn't a real one, which is more disordered and has many routes.", "lab_check": "This sort missed its lab check, of activation energies in metals. Differences between guests in one metal were off by 0.41 eV, or 148% of their measured size. Differences between metals' self-diffusion were off by 0.50 eV, or 54% of their measured size. Most guests' measurements are of the triple product, which includes segregation, and were compared with the route's top over the guest in the perfect crystal. The median of three of our higher-energy boundaries stood for a polycrystal. Each was taken in its easiest direction, though a real polycrystal needs the harder ones too.", "clean_boundary": {"method": "r²SCAN", "crystal": "fcc", "sigma": 3, "disorientation_deg": 60.0, "excess_volume_A": 0.0, "work_of_separation_J_m2": 4.87, "roomiest_hole_radius_A": 1.93, "roomiest_hole_radius_in_the_bulk_A": 1.92, "repeat_in_coincidence_cells": 1, "found_by": "A search of 3,887 trials on interatomic potentials, ranked by the learned PET-MAD, varied the grains' slide, the boundary's number of atoms and its repeat, at the crystal's composition. r²SCAN relaxed the lowest candidates, and this is the lowest of those that ended soundly, or the simplest that ties with it."}, "in_the_perfect_crystal": [{"defect": "B on a site", "searched": {"PET-MAD": {"starts": 5, "forms": 1}, "r²SCAN": {"forms": 1}}, "forms": [{"form": "A", "B": {"neighbours_A": {"Ir": [2.04, 2.04, 2.04, 2.05, 2.47]}, "next_atom_beyond_those_A": 3.06, "Voronoi_volume_A3": 12.5, "from_the_nearest_Ir_site_A": 1.39, "Bader_charge_e": 0.48}, "over_the_lowest_form_eV": {"r²SCAN": 0.0}}], "lowest_form_over_the_lowest_state_of_B_here_eV": {"r²SCAN": 0.61, "PBEsol": 0.79, "RPBE": 0.68}}, {"defect": "B as an interstitial", "searched": {"PET-MAD": {"starts": 23, "forms": 2, "paths": 8}, "r²SCAN": {"forms": 2, "paths": 1}}, "forms": [{"form": "A", "B": {"neighbours_A": {"Ir": [2.05, 2.05, 2.05, 2.05, 2.05, 2.05]}, "next_atom_beyond_those_A": 3.36, "Voronoi_volume_A3": 8.7, "Bader_charge_e": 0.39}, "over_the_lowest_form_eV": {"r²SCAN": 0.0}}, {"form": "B", "B": {"neighbours_A": {"Ir": [1.92, 1.93, 1.93, 1.93]}, "next_atom_beyond_those_A": 3.2, "Voronoi_volume_A3": 10.5, "Bader_charge_e": 1.04}, "over_the_lowest_form_eV": {"r²SCAN": 2.33}}], "lowest_form_over_the_lowest_state_of_B_here_eV": {"r²SCAN": 0.0, "PBEsol": 0.0, "RPBE": 0.0}, "main_hops": [{"hop": 1, "between_forms": ["A", "B"], "atoms_that_move_A": [["B", 1.66]], "B_at_the_top": {"neighbours_A": {"Ir": [1.89, 1.89, 1.89, 2.1]}, "next_atom_beyond_those_A": 2.86, "Voronoi_volume_A3": 10.2, "Bader_charge_e": 1.07}, "top_over_its_two_ends_eV": {"r²SCAN": [2.4, 0.07]}, "top_over_the_lowest_form_eV": {"r²SCAN": 2.4}}], "lowest_route_in_any_direction": {"hops_in_a_repeat": 2, "repeat_A": 2.72, "highest_hop": 1, "migration_barrier_eV": {"r²SCAN": 2.4, "PBEsol": 2.5, "RPBE": 2.26}}}], "at_the_boundary": [{"defect": "B on a site", "searched": {"PET-MAD": {"starts": 11, "forms": 2}, "r²SCAN": {"forms": 2}}, "forms": [{"form": "A", "B": {"height_A": 3.03, "neighbours_A": {"Ir": [2.04, 2.04, 2.04, 2.04, 2.47]}, "next_atom_beyond_those_A": 3.04, "Voronoi_volume_A3": 12.4, "from_the_nearest_Ir_site_A": 1.38, "Bader_charge_e": 0.49}, "over_the_lowest_form_eV": {"r²SCAN": 0.0}}, {"form": "B", "B": {"height_A": 0.81, "neighbours_A": {"Ir": [2.04, 2.04, 2.05, 2.06, 2.48]}, "next_atom_beyond_those_A": 3.04, "Voronoi_volume_A3": 12.6, "from_the_nearest_Ir_site_A": 1.37, "Bader_charge_e": 0.45}, "over_the_lowest_form_eV": {"r²SCAN": 0.02}}], "lowest_form_over_the_lowest_state_of_B_here_eV": {"r²SCAN": 0.46, "PBEsol": 0.66, "RPBE": 0.55}}, {"defect": "B as an interstitial", "searched": {"PET-MAD": {"starts": 44, "forms": 6, "paths": 26}, "r²SCAN": {"forms": 3, "paths": 1}}, "forms": [{"form": "A", "B": {"height_A": 3.32, "neighbours_A": {"Ir": [2.05, 2.05, 2.05, 2.05, 2.05, 2.05]}, "next_atom_beyond_those_A": 3.35, "Voronoi_volume_A3": 8.6, "Bader_charge_e": 0.39}, "over_the_lowest_form_eV": {"r²SCAN": 0.0}}, {"form": "B", "B": {"height_A": 1.16, "neighbours_A": {"Ir": [2.04, 2.04, 2.04, 2.07, 2.07, 2.07]}, "next_atom_beyond_those_A": 3.32, "Voronoi_volume_A3": 8.7, "Bader_charge_e": 0.34}, "over_the_lowest_form_eV": {"r²SCAN": 0.16}}, {"form": "C", "B": {"height_A": 0.7, "neighbours_A": {"Ir": [1.9, 1.96, 1.96, 1.96]}, "next_atom_beyond_those_A": 2.97, "Voronoi_volume_A3": 10.5, "Bader_charge_e": 1.07}, "over_the_lowest_form_eV": {"r²SCAN": 1.58}}], "lowest_form_over_the_lowest_state_of_B_here_eV": {"r²SCAN": 0.0, "PBEsol": 0.0, "RPBE": 0.0}, "main_hops": [{"hop": 1, "between_forms": ["B", "C"], "atoms_that_move_A": [["B", 1.64]], "B_at_the_top": {"height_A": 0.77, "neighbours_A": {"Ir": [1.89, 1.92, 1.92, 2.2]}, "next_atom_beyond_those_A": 2.71, "Voronoi_volume_A3": 10.1, "Bader_charge_e": 1.09}, "top_over_its_two_ends_eV": {"r²SCAN": [1.59, 0.17]}, "top_over_the_lowest_form_eV": {"r²SCAN": 1.75}}], "lowest_route_along_[1-10]": {"hops_in_a_repeat": 2, "repeat_A": {"[1-10]": 1.36, "[11-2]": 2.35}, "highest_hop": 1, "migration_barrier_eV": {"r²SCAN": 1.75, "PBEsol": 1.88, "RPBE": 1.67}}, "lowest_route_along_[11-2]": {"hops_in_a_repeat": 2, "repeat_A": {"[1-10]": 1.36, "[11-2]": 2.35}, "highest_hop": 1, "migration_barrier_eV": {"r²SCAN": 1.75, "PBEsol": 1.88, "RPBE": 1.67}}}], "result": {"in the perfect crystal": {"carried_in_r²SCAN_by": "B as an interstitial", "activation_energy_eV": {"r²SCAN": 2.4, "PBEsol": 2.5, "RPBE": 2.26}}, "along [1-10]": {"carried_in_r²SCAN_by": "B as an interstitial", "activation_energy_eV": {"r²SCAN": 1.75, "PBEsol": 1.88, "RPBE": 1.67}}, "along [11-2]": {"carried_in_r²SCAN_by": "B as an interstitial", "activation_energy_eV": {"r²SCAN": 1.75, "PBEsol": 1.88, "RPBE": 1.67}}, "segregation_energy_eV_negative_if_bound": {"r²SCAN": 0.03, "PBEsol": 0.01, "RPBE": 0.02}, "easiest_top_over_the_lowest_state_in_the_perfect_crystal_eV": {"r²SCAN": 1.78, "PBEsol": 1.89, "RPBE": 1.69}, "easiest_direction_less_the_perfect_crystal_eV": {"r²SCAN": -0.65, "PBEsol": -0.62, "RPBE": -0.59}, "agreement": "The methods agree on the sign. In r²SCAN, PBEsol and RPBE the activation energy is lower along the boundary. They span 0.06 eV, or 9% of the largest.", "with_the_segregation_energy_counted": {"about": "That difference plus the segregation energy is the change in the activation energy of the flux of B, while it's dilute and in equilibrium with the perfect crystal. A strongly bound one soon fills its sites, and then gains less.", "easiest_direction_less_the_perfect_crystal_eV": {"r²SCAN": -0.62, "PBEsol": -0.61, "RPBE": -0.57}, "agreement": "The methods agree on the sign. In r²SCAN, PBEsol and RPBE that flux has a lower activation energy along the boundary. They span 0.05 eV, or 8% of the largest."}, "log10_rates": {"about": "The common logarithm of (kT/h) exp(−E/kT), per second, with that activation energy as E. The prefactor is assumed, and entropies and correlation are left out, so it may be off by a few powers of ten.", "at_100_C": {"easiest direction": {"r²SCAN": -10.7, "PBEsol": -12.5, "RPBE": -9.7, "spread": 2.8}, "perfect crystal": {"r²SCAN": -19.5, "PBEsol": -20.9, "RPBE": -17.6, "spread": 3.3}}, "at_400_C": {"easiest direction": {"r²SCAN": 0.0, "PBEsol": -0.9, "RPBE": 0.6, "spread": 1.5}, "perfect crystal": {"r²SCAN": -4.8, "PBEsol": -5.6, "RPBE": -3.8, "spread": 1.8}}}}, "structures": {"of": "B as an interstitial, at the boundary, relaxed in r²SCAN", "cell_A": [[8.1564, -4.7091, 0.0], [8.1564, 4.7091, 0.0], [0.0, 0.0, 26.646]], "boundary_at_z_A": 13.32, "symbols": "Ir Ir Ir Ir Ir Ir Ir Ir Ir Ir Ir Ir Ir Ir Ir Ir Ir Ir Ir Ir Ir Ir Ir Ir Ir Ir Ir Ir Ir Ir Ir Ir Ir Ir Ir Ir Ir Ir Ir Ir Ir Ir Ir Ir Ir Ir Ir Ir Ir Ir Ir Ir Ir Ir Ir Ir Ir Ir Ir Ir Ir Ir Ir Ir Ir Ir Ir Ir Ir Ir Ir Ir Ir Ir Ir Ir Ir Ir Ir Ir Ir Ir Ir Ir Ir Ir Ir Ir Ir Ir Ir Ir Ir Ir Ir Ir Ir Ir Ir Ir Ir Ir Ir Ir Ir Ir Ir Ir Ir Ir Ir Ir Ir Ir Ir Ir Ir Ir Ir Ir Ir Ir Ir Ir Ir Ir Ir Ir Ir Ir Ir Ir Ir Ir Ir Ir Ir Ir Ir Ir Ir Ir Ir Ir B", "lowest_form_A": [[0.68, 1.18, 0.0], [3.4, 1.18, 0.0], [4.76, 3.53, 0.0], [4.76, -1.18, 0.0], [6.12, 1.18, 0.0], [7.48, 3.53, 0.0], [7.48, -1.18, 0.0], [8.84, 1.18, 0.0], [10.2, 3.53, 0.0], [10.2, -1.18, 0.0], [11.56, 1.18, 0.0], [14.27, 1.18, 0.0], [2.04, 0.39, 2.22], [2.04, 1.96, 4.43], [0.68, 1.18, 6.63], [2.13, 0.34, 8.81], [2.13, 2.01, 11.18], [0.68, 1.17, 13.38], [2.04, 1.96, 15.58], [2.04, 0.39, 17.78], [0.68, 1.18, 20.0], [2.04, 1.96, 22.22], [2.04, 0.39, 24.42], [4.76, 0.39, 2.22], [4.76, 1.96, 4.43], [3.41, 1.18, 6.64], [4.77, 0.4, 8.89], [4.77, 1.95, 11.1], [3.41, 1.17, 13.36], [4.76, 1.96, 15.57], [4.76, 0.39, 17.78], [3.4, 1.18, 20.0], [4.76, 1.96, 22.22], [4.76, 0.39, 24.42], [6.12, 2.75, 2.22], [6.12, 4.31, 4.43], [4.76, 3.53, 6.65], [6.12, 2.73, 8.89], [6.1, 4.3, 11.11], [4.76, 3.53, 13.34], [6.12, 4.31, 15.58], [6.12, 2.74, 17.78], [4.76, 3.53, 20.0], [6.12, 4.32, 22.22], [6.12, 2.75, 24.42], [6.12, -1.96, 2.22], [6.12, -0.39, 4.43], [4.76, -1.18, 6.65], [6.1, -1.95, 8.88], [6.12, -0.38, 11.1], [4.76, -1.18, 13.34], [6.12, -0.39, 15.57], [6.12, -1.96, 17.78], [4.76, -1.18, 20.0], [6.12, -0.39, 22.22], [6.12, -1.96, 24.42], [7.48, 0.39, 2.22], [7.48, 1.96, 4.43], [6.12, 1.18, 6.65], [7.47, 0.4, 8.89], [7.47, 1.95, 11.1], [6.12, 1.17, 13.34], [7.48, 1.96, 15.57], [7.48, 0.39, 17.78], [6.12, 1.18, 20.0], [7.48, 1.96, 22.22], [7.48, 0.39, 24.42], [8.84, 2.74, 2.22], [8.84, 4.31, 4.43], [7.48, 3.52, 6.64], [8.84, 2.72, 8.88], [8.84, 4.21, 11.18], [7.47, 3.53, 13.36], [8.84, 4.31, 15.58], [8.84, 2.74, 17.78], [7.48, 3.53, 20.0], [8.84, 4.32, 22.22], [8.84, 2.75, 24.42], [8.84, -1.96, 2.22], [8.84, -0.39, 4.43], [7.47, -1.18, 6.64], [8.84, -1.86, 8.81], [8.84, -0.37, 11.11], [7.48, -1.17, 13.36], [8.84, -0.39, 15.58], [8.84, -1.96, 17.78], [7.48, -1.18, 20.0], [8.84, -0.39, 22.22], [8.84, -1.96, 24.42], [10.2, 0.39, 2.22], [10.2, 1.96, 4.43], [8.84, 1.18, 6.65], [10.21, 0.4, 8.89], [10.21, 1.95, 11.1], [8.84, 1.17, 13.34], [10.2, 1.96, 15.57], [10.2, 0.39, 17.78], [8.84, 1.18, 20.0], [10.2, 1.96, 22.22], [10.2, 0.39, 24.42], [11.56, 2.75, 2.22], [11.56, 4.31, 4.43], [10.2, 3.52, 6.64], [11.56, 2.73, 8.89], [11.58, 4.3, 11.11], [10.21, 3.53, 13.36], [11.56, 4.31, 15.58], [11.56, 2.74, 17.78], [10.2, 3.53, 20.0], [11.56, 4.32, 22.22], [11.56, 2.75, 24.42], [11.56, -1.96, 2.22], [11.56, -0.39, 4.43], [10.2, -1.18, 6.64], [11.58, -1.95, 8.88], [11.56, -0.38, 11.1], [10.2, -1.17, 13.36], [11.56, -0.39, 15.57], [11.56, -1.96, 17.78], [10.2, -1.18, 20.0], [11.56, -0.39, 22.22], [11.56, -1.96, 24.42], [12.92, 0.39, 2.22], [12.91, 1.96, 4.43], [11.56, 1.18, 6.65], [12.9, 0.4, 8.89], [12.91, 1.95, 11.1], [11.56, 1.18, 13.34], [12.92, 1.96, 15.57], [12.92, 0.39, 17.78], [11.56, 1.18, 20.0], [12.92, 1.96, 22.22], [12.91, 0.39, 24.42], [15.64, 0.39, 2.23], [15.63, 1.96, 4.43], [14.27, 1.18, 6.64], [15.54, 0.34, 8.81], [15.54, 2.01, 11.18], [14.27, 1.17, 13.36], [15.64, 1.96, 15.58], [15.63, 0.39, 17.78], [14.28, 1.18, 20.0], [15.64, 1.96, 22.22], [15.63, 0.39, 24.42], [0.68, 1.18, 10.0]], "top_of_the_easiest_route_A": [[0.68, 1.18, 0.0], [3.4, 1.18, 0.0], [4.76, 3.53, 0.0], [4.76, -1.18, 0.0], [6.12, 1.18, 0.0], [7.48, 3.53, 0.0], [7.48, -1.18, 0.0], [8.84, 1.18, 0.0], [10.2, 3.53, 0.0], [10.2, -1.18, 0.0], [11.56, 1.18, 0.0], [14.27, 1.18, 0.0], [2.03, 0.39, 2.22], [2.03, 1.96, 4.42], [0.66, 1.17, 6.63], [2.04, 0.3, 8.78], [1.93, 1.9, 10.77], [0.7, 1.18, 13.35], [2.07, 1.98, 15.59], [2.06, 0.4, 17.79], [0.7, 1.19, 20.0], [2.05, 1.97, 22.22], [2.05, 0.4, 24.42], [4.75, 0.39, 2.22], [4.75, 1.96, 4.42], [3.39, 1.17, 6.63], [4.74, 0.38, 8.88], [4.73, 1.94, 11.09], [3.63, 1.03, 13.52], [4.8, 1.99, 15.62], [4.78, 0.4, 17.8], [3.41, 1.19, 20.01], [4.77, 1.97, 22.22], [4.76, 0.4, 24.42], [6.11, 2.74, 2.22], [6.11, 4.31, 4.42], [4.75, 3.53, 6.63], [6.1, 2.74, 8.87], [6.1, 4.31, 11.09], [4.76, 3.53, 13.34], [6.14, 4.33, 15.58], [6.15, 2.76, 17.8], [4.78, 3.54, 20.01], [6.13, 4.32, 22.23], [6.12, 2.75, 24.43], [6.11, -1.97, 2.22], [6.1, -0.4, 4.42], [4.75, -1.19, 6.64], [6.09, -1.97, 8.86], [6.1, -0.4, 11.09], [4.81, -1.23, 13.32], [6.14, -0.38, 15.58], [6.14, -1.95, 17.79], [4.77, -1.17, 20.01], [6.13, -0.39, 22.22], [6.12, -1.96, 24.43], [7.47, 0.39, 2.22], [7.46, 1.96, 4.42], [6.11, 1.17, 6.64], [7.45, 0.39, 8.86], [7.45, 1.96, 11.07], [6.19, 1.21, 13.33], [7.5, 1.98, 15.59], [7.48, 0.41, 17.81], [6.13, 1.19, 20.02], [7.49, 1.97, 22.23], [7.48, 0.4, 24.43], [8.83, 2.74, 2.22], [8.82, 4.31, 4.42], [7.46, 3.52, 6.65], [8.81, 2.73, 8.86], [8.82, 4.29, 11.07], [7.5, 3.55, 13.32], [8.86, 4.34, 15.57], [8.86, 2.76, 17.79], [7.5, 3.54, 20.02], [8.85, 4.32, 22.23], [8.84, 2.75, 24.43], [8.83, -1.97, 2.22], [8.82, -0.4, 4.42], [7.45, -1.18, 6.62], [8.76, -1.92, 8.78], [8.82, -0.4, 11.08], [7.5, -1.16, 13.33], [8.82, -0.37, 15.63], [8.85, -1.95, 17.79], [7.5, -1.17, 20.01], [8.85, -0.39, 22.22], [8.84, -1.96, 24.42], [10.19, 0.38, 2.22], [10.18, 1.95, 4.42], [8.82, 1.17, 6.64], [10.18, 0.38, 8.88], [10.18, 1.96, 11.09], [8.82, 1.24, 13.32], [10.22, 1.97, 15.58], [10.21, 0.41, 17.8], [8.85, 1.19, 20.01], [10.21, 1.97, 22.22], [10.2, 0.4, 24.42], [11.55, 2.74, 2.22], [11.54, 4.31, 4.42], [10.18, 3.51, 6.61], [11.54, 2.73, 8.87], [11.54, 4.31, 11.08], [10.22, 3.54, 13.33], [11.56, 4.29, 15.64], [11.58, 2.74, 17.81], [10.21, 3.54, 20.01], [11.57, 4.32, 22.22], [11.56, 2.75, 24.43], [11.55, -1.97, 2.22], [11.55, -0.4, 4.42], [10.18, -1.18, 6.63], [11.55, -1.96, 8.82], [11.53, -0.41, 11.09], [10.19, -0.9, 13.52], [11.6, -0.37, 15.62], [11.58, -1.95, 17.8], [10.21, -1.17, 20.01], [11.57, -0.39, 22.22], [11.56, -1.96, 24.43], [12.91, 0.39, 2.22], [12.9, 1.96, 4.42], [11.54, 1.17, 6.64], [12.9, 0.38, 8.87], [12.9, 1.94, 11.07], [11.62, 1.22, 13.33], [12.95, 1.97, 15.59], [12.95, 0.41, 17.8], [11.57, 1.18, 20.02], [12.93, 1.97, 22.23], [12.92, 0.4, 24.43], [15.63, 0.39, 2.22], [15.62, 1.96, 4.42], [14.26, 1.17, 6.65], [15.62, 0.38, 8.87], [15.61, 1.96, 11.07], [14.3, 1.18, 13.32], [15.66, 1.97, 15.57], [15.65, 0.4, 17.78], [14.3, 1.19, 20.01], [15.65, 1.97, 22.23], [15.64, 0.4, 24.43], [2.47, 2.21, 12.55]]}, "run_times": ["search for forms and paths on the learned potential PET-MAD, 11 runs (108 to 145 atoms): 2 to 378 s each on 8 vCPUs (AMD EPYC, Intel Xeon).", "search for forms and paths on the learned potential PET-MAD (145 atoms): 511 s on 16 vCPUs (AMD EPYC).", "force constants on the learned potential PET-MAD, from which DFT's optimiser starts, 4 runs (144 to 145 atoms): 43 to 76 s each on 8 vCPUs (AMD EPYC, Intel Xeon).", "r²SCAN relaxations of forms, paths and saddles in the DFT code, 4 runs (144 to 145 atoms): 19 to 40 s each on one H100.", "r²SCAN single point, with a search for lower electronic states, in the DFT code, 9 runs (109 to 145 atoms): 42 to 72 s each on one H100.", "PBEsol stresses of the perfect crystal, for its lattice, in the DFT code (1 atoms): 5 s on 16 vCPUs (AMD EPYC).", "PBEsol single point, with a search for lower electronic states, in the DFT code, 4 runs (144 to 145 atoms): 24 to 28 s each on one H100.", "RPBE stresses of the perfect crystal, for its lattice, in the DFT code (1 atoms): 5 s on 16 vCPUs (AMD EPYC).", "RPBE single point, with a search for lower electronic states, in the DFT code, 4 runs (144 to 145 atoms): 26 to 45 s each on one H100.", "r²SCAN single point, with a search for lower electronic states, in the DFT code, 2 runs (108 to 144 atoms): 49 to 61 s each on one H200.", "PBEsol single point, with a search for lower electronic states, in the DFT code (144 atoms): 27 s on one H200.", "RPBE single point, with a search for lower electronic states, in the DFT code (144 atoms): 25 s on one H200.", "r²SCAN relaxations of forms, paths and saddles in the DFT code, 4 runs (108 to 109 atoms): 287 to 868 s each on 8 vCPUs (AMD EPYC, Intel Xeon).", "r²SCAN single point, with a search for lower electronic states, in the DFT code (108 atoms): 1,091 s on 16 vCPUs (Intel Xeon).", "PBEsol single point, with a search for lower electronic states, in the DFT code, 4 runs (108 to 109 atoms): 189 to 496 s each on 8 vCPUs (AMD EPYC, Intel Xeon).", "RPBE single point, with a search for lower electronic states, in the DFT code, 4 runs (108 to 109 atoms): 189 to 335 s each on 8 vCPUs (AMD EPYC, Intel Xeon)."]}